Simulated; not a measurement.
{"formula": "Bi14O20(SeO4)", "space_group": "P1", "property": "orbital make-up of the electronic states", "method": {"name": "r²SCAN, with Löwdin's projections of the states", "program": "our DFT code", "known_error": "In our tests on 61 crystals, our DFT code and VASP agreed within 0.05 eV on a centre and 1 point on a share nine times in ten, but another choice of orbitals often changes a share by 10 to 60% of itself, and typically moves a centre by 0.1 eV, or by 0.3 for an early metal's d and 0.7 for a metal's p."}, "notes": ["Our DFT code projects the states on free atoms' orbitals, made orthogonal by Löwdin's method, and our own script averages over energy, so counts and shares are approximate.", "A shell's centre is the mean energy of the middle 80% of its filled states, over all its element's atoms, and its marks are the means around their 10% and 90% points. Its count includes its share of the bonds, so a formally empty shell has one too.", "What a shell has below the lowest energy that is counted, as in the 2s bands of N, O and F, is left out, so its count can be short.", "Energies are from the valence-band top, and states are counted down to −12 eV, or −17 for Bi 6s. A shell may have gaps between its marks, so its centre is a mean and needn't be a level. Weight in a distant band can pull a mark far out, and the centre too.", "The shares of the highest filled and the lowest empty state are means over any states that are degenerate with them. Those within 0.3 eV can differ, since a flatter band nearby can outweigh that state.", "The rest of the states lies in shells that aren't named, such as most elements' outer s, or in no orbital, as between the atoms.", "These states are calculated without spin–orbit coupling, which would split Bi 6p and Se 4p.", "The remaining notes are on the crystal's structure and ground state.", "With spin–orbit coupling a gap in r²SCAN is usually too narrow, so it needn't be nearer the real one than the gap without."], "caution": "The crystal's structure or ground state is in some doubt; see the notes after the results.", "values": {"filled_shells": {"Bi 6s": {"electrons_per_atom": 1.7, "centre_eV": -8.02, "lower_mark_eV": -9.9, "upper_mark_eV": -0.8}, "Bi 6p": {"electrons_per_atom": 1.4, "centre_eV": -3.23, "lower_mark_eV": -4.9, "upper_mark_eV": -0.9}, "Se 4p": {"electrons_per_atom": 1.4, "centre_eV": -6.12, "lower_mark_eV": -6.2, "upper_mark_eV": -4.5}, "O 2p": {"electrons_per_atom": 5.0, "centre_eV": -2.37, "lower_mark_eV": -5.8, "upper_mark_eV": -0.6}}, "shares_within_0.3_eV_of_the_valence_band_top_percent": {"O 2p": 71, "Bi 6s": 15, "Bi 6p": 11, "the rest": 2}, "shares_within_0.3_eV_of_the_conduction_band_bottom_percent": {"Bi 6p": 60, "O 2p": 16, "Bi 6s": 4, "the rest": 19}, "shares_of_the_highest_filled_state_percent": {"O 2p": 71, "Bi 6s": 16, "Bi 6p": 10, "the rest": 2}, "shares_of_the_lowest_empty_state_percent": {"Bi 6p": 65, "O 2p": 11, "Bi 6s": 3, "the rest": 21}}, "structure": {"cell": {"a": 8.755, "b": 8.754, "c": 10.58, "alpha": 65.84, "beta": 65.64, "gamma": 89.68}, "sites": [["Bi", "1a", 0, 0, 0], ["Bi", "1a", 0.0261, 0.4923, 0.6618], ["Bi", "1a", 0.1148, 0.9327, 0.3511], ["Bi", "1a", 0.195, 0.4067, 0.9978], ["Bi", "1a", 0.2485, 0.8349, 0.6611], ["Bi", "1a", 0.3363, 0.3382, 0.3228], ["Bi", "1a", 0.4034, 0.8052, 0.0038], ["Bi", "1a", 0.5328, 0.7496, 0.3191], ["Bi", "1a", 0.5975, 0.2137, 0.9991], ["Bi", "1a", 0.6787, 0.7162, 0.6656], ["Bi", "1a", 0.7429, 0.1468, 0.3222], ["Bi", "1a", 0.8096, 0.6212, 0.9772], ["Bi", "1a", 0.9036, 0.0599, 0.6654], ["Bi", "1a", 0.9375, 0.5533, 0.3202], ["Se", "1a", 0.4727, 0.3047, 0.6339], ["O", "1a", 0.0068, 0.8783, 0.8196], ["O", "1a", 0.0722, 0.5804, 0.816], ["O", "1a", 0.0883, 0.3988, 0.4189], ["O", "1a", 0.1357, 0.7681, 0.1738], ["O", "1a", 0.1605, 0.0331, 0.5096], ["O", "1a", 0.2257, 0.7324, 0.5079], ["O", "1a", 0.2671, 0.2491, 0.6884], ["O", "1a", 0.2891, 0.2733, 0.1692], ["O", "1a", 0.349, 0.6495, 0.9065], ["O", "1a", 0.4697, 0.6052, 0.154], ["O", "1a", 0.4694, 0.9471, 0.1637], ["O", "1a", 0.4985, 0.4522, 0.6872], ["O", "1a", 0.5518, 0.1386, 0.7086], ["O", "1a", 0.5748, 0.387, 0.4425], ["O", "1a", 0.5854, 0.9028, 0.4181], ["O", "1a", 0.6457, 0.2768, 0.1508], ["O", "1a", 0.7072, 0.8192, 0.8223], ["O", "1a", 0.7678, 0.518, 0.8181], ["O", "1a", 0.7994, 0.7849, 0.1483], ["O", "1a", 0.8477, 0.1564, 0.9055], ["O", "1a", 0.8627, 0.9763, 0.5076], ["O", "1a", 0.9225, 0.6751, 0.5075], ["O", "1a", 0.9592, 0.0896, 0.1767], ["O", "1a", 0.9791, 0.4582, 0.1481]], "relaxed_in": "r²SCAN", "starting_structure": "a guess, made by putting other elements into another crystal's structure, and relaxing or resizing it with learned potentials"}, "ground_state": {"method": "r²SCAN", "program": "our DFT code", "energy_above_hull_meV_per_atom": 0, "magnetic_order": "none"}, "notes_on_the_results": {"notes": ["The remaining notes are on the crystal's structure and ground state.", "The ground state's band edges weren't searched for again with spin–orbit coupling, so its gap with that may be too wide.", "Without spin–orbit coupling, a wide gap in r²SCAN of an oxide of Bi is typically within about 10% of the measured edge of absorption."]}, "run_times": {"this_property": ["Our DFT code, r²SCAN single point with density of states (39 atoms, 48 k-points, 7×7×7 k-mesh for the density of states): 8.2 min on 16 vCPUs (AMD EPYC)."]}}